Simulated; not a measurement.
{"formula": "Rb5CmO4", "space_group": "Pmmn", "property": "magnetic ground state among collinear orders", "method": {"name": "r²SCAN+rVV10", "program": "dft", "known_error": "On compounds of Ce, Yb and the actinides in our tests, it told rightly whether a magnet has a net moment or is an antiferromagnet in 29 of 41, and gave moments to 30 of 43 that have no magnetic order."}, "notes": ["The moments are spins alone, and a site's is that within a sphere whose radius is about 0.4 of its atom's shortest bond.", "The values with spin–orbit coupling rest on a further run, with no atom moved and the spins started along c. All the others leave it out.", "Nearly all the compounds of Cm from which the hull is built are copies of like elements' compounds, so a missing competing phase is likelier than usual.", "The gap in r²SCAN+rVV10 is typically 20 to 30% too narrow, by our tests.", "With spin–orbit coupling a gap in r²SCAN+rVV10 is usually too narrow, so it needn't be nearer the real one than the gap without."], "caution": "Some of these results are doubtful; see the notes after them.", "values": {"magnetic_order": "antiferromagnetic", "kind_of_order_is_decided_in_this_method": false, "net_moment_μB_per_formula_unit": 0.0, "site_moments_μB": {"Cm": [6.12, -6.12]}, "with_spin_orbit": {"sizes_of_spin_moments_μB": {"Cm": 5.93}}, "without_it_on_the_same_k_points": {"sizes_of_spin_moments_μB": {"Cm": 6.12}}, "list_of_orders": [{"order": "spins opposed in all of the Cm–Cm pairs at 6.56 Å and all at 6.79 Å", "energy_meV_per_magnetic_atom": -0.3}, {"order": "spins opposed in all of the Cm–Cm pairs at 6.56 Å and half at 6.79 Å", "energy_meV_per_magnetic_atom": -0.3}, {"order": "the ground state's order (spins opposed in none of the Cm–Cm pairs at 6.56 Å and all at 6.79 Å)", "energy_meV_per_magnetic_atom": -0.2}, {"order": "spins opposed in none of the Cm–Cm pairs at 6.56 Å and half at 6.79 Å", "energy_meV_per_magnetic_atom": -0.2}, {"order": "parallel spins", "energy_meV_per_magnetic_atom": 0}]}, "structure": {"origin_choice": 2, "cell": {"a": 8.479, "b": 8.99, "c": 6.56}, "sites": [["Rb", "2a", 0.25, 0.25, 0.1692], ["Rb", "8g", 0.0145, 0.5614, 0.2598], ["Cm", "2b", 0.25, 0.75, 0.7858], ["O", "4e", 0.25, 0.5413, 0.967], ["O", "4f", 0.5292, 0.25, 0.3922]], "relaxed_in": "r²SCAN+rVV10", "starting_structure": "a guess, made by putting other elements into another crystal's structure, with its cell estimated from like compounds, by learned potentials and a fit to DFT's volumes"}, "ground_state": {"method": "r²SCAN+rVV10", "program": "dft", "energy_above_hull_meV_per_atom": 0}, "notes_on_the_results": {"notes": ["By their coarse meshes of k-points, the list's energies can be several meV off.", "The lowest orders that were compared lie within 1 meV per magnetic atom of each other, so in this method the crystal would order only below about 10 K, if at all, unless other pairs of spins couple more strongly.", "The magnetic order is undecided, since the lowest states are too close to rank with confidence. One of them has a net moment of 7.0 μB per formula unit, and the values are for another. Spins are parallel out to 6.56 Å, and opposed in all of the Cm–Cm pairs at 6.79 Å and in all at 7.23 Å. The spins form alternating (010) layers, 4.5 Å apart. With its spins parallel, the net moment is 7.00 μB per formula unit, which counts the spin outside the spheres too.", "This is the lowest state found from six collinear starts. The list's distances and energies, per Cm, are from rougher runs with fewer k-points, on the structure relaxed from parallel spins. With the full k-points, and relaxed only where that promised a gain, this state lies 0.2 meV per Cm below parallel spins. Relaxing this order promised next to no gain, so its structure is the one to which the parallel start relaxed. The order that is lowest in the list has no final run to set against this one, so the pattern of the opposed spins is in doubt. In the rougher runs, an opposed order at −0.3 meV per Cm has a gap in r²SCAN+rVV10 that is 0.08 eV wider than parallel spins'. The list leaves out further states, from −0.1 up."]}}